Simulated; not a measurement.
{"material": "P6₃/mmc Hf(0001) on Cmc2₁ Ca₃Ti₂O₇(100)", "family": "metals on semiconductors and insulators", "design": {"substrate": "Ca3Ti2O7", "film": "Hf", "fit": 1}, "method": "One abrupt interface between two stoichiometric slabs in vacuum, at 0 K, with the film strained to the substrate. Indices are on the axes of each space group's standard setting. Each crystal was relaxed beforehand in r²SCAN+rVV10 in VASP. The learned potential PET-MAD ranked its faces and endings, and with D3 chose the arrangement, and but for magnetic metals and some other magnets set the film's thinning and inner displacements and each slab's far face, which DFT holds as they are. r²SCAN+rVV10 in our DFT code (PAW, 480 eV, dipole correction) relaxed up to 6 Å on each side of the interface, and the same atoms of each slab alone, for up to three pairs of endings. The values are those of the pair with the highest work of separation less the cost of its two cuts, which is the potential's less what the bare slabs gain in DFT. Band edges are those of the unstrained bulk crystals in HSE06, plus any spin–orbit shift from r²SCAN in VASP, lined up by the atoms' potentials in each slab's middle, and followed to the interface along any field there.", "check_against_measurements": {"summary": "The barriers were compared with published measurements on 249 pairs, whatever face was measured and with a pair's two barriers related by its measured gap, and were 0.45 eV off for electrons and 0.53 for holes (root mean square), with the largest misses on wide gaps. Their differences between two substrates under one metal beat predicting none, though for electrons only narrowly without the gaps of over 5 eV, but those between two metals on one substrate didn't: they were 0.44 eV off against 0.38, though 70% of those measured at 0.2 eV or more had the right sign. The works were compared with those of 62 pairs, mostly from liquid drops on ceramics or glass and then raised by 28% (the median by which the solid metals' calculated surface energies exceed their liquids' measured surface tensions), and were 0.76 J/m² too high on average, most of all on nitrides, SiC and diamond, and their differences were worse than predicting none (1.04 against 0.54 J/m²). The dipole is unchecked. Where two metals' barriers were calculated to differ by 0.65 eV or more, the measured difference was typically a third of that, so a ranking of metals is the calculation's, and may not hold in real contacts. The 25 electron barriers that were calculated at 0.6 eV or less, with 1.5 eV or more for holes, were 0.5 eV too low on average. About a fifth of the library was added after this comparison: most of its magnets, ordered alloys and semimetals, every crystal of over 24 atoms, and those with Pr, Nd or a noble gas. Eleven electron barriers with those metals, seven of them Cr's, were then 0.77 eV off, or 0.43 without Cr on BN, which was 2.2 eV too low. Three more were stopped unfinished.", "properties": {"electron barrier": {"bar": "missed, with an error in a change of substrate of 0.63 eV, against a bar of 0.40 and 1.31 for predicting no change", "least_change_taken_as_resolved": "0.65 eV"}, "hole barrier": {"bar": "missed, with an error in a change of substrate of 0.80 eV, against a bar of 0.40 and 1.71 for predicting no change", "least_change_taken_as_resolved": "0.8 eV"}}, "failed": {"a barrier's change between two metals on one substrate": "an error of 0.44 eV, against a bar of 0.40 and 0.38 for predicting no change", "work of separation": "an error in a change of 1.04 J/m², against a bar of 0.45 and 0.54 for predicting no change"}}, "known_limit": "Against measurements of liquid metals on crystals with a gap, this method's works of separation did worse than predicting no change. They are those of ideal, clean faces, and can be many times the measured ones, above all on diamond, SiC and nitrides. Our DFT code often warns that a k-mesh, which is shifted off Γ, lacks the crystal's symmetry. For 107 bulk crystals with that warning, the HSE06 gaps were within 0.1 eV of VASP's. Its effect on the slabs is untested.", "warnings": ["Nothing tests how far the two crystals would react in time, or whether this interface could be grown. Other faces, endings or oxygen contents can give very different values."], "caution": "Some of these results are doubtful; see the notes after them.", "substrate": {"formula": "Ca3Ti2O7", "space_group": "Cmc2_1", "lattice_lengths_A": [19.41, 5.4, 5.436], "face": "(100)", "cells_in_the_ending": 1, "outer_planes_before_relaxing": "Ca₂O₂, Ti₂O₂ at 1.8 Å, O₂ at 2.2 Å", "on_the_relaxed_bare_face": "each element's outermost atom lies at a depth of 0.0 Å for O, 0.2 Å for Ca and 1.9 Å for Ti", "hse06_gap_eV": 4.03, "r2scan_rvv10_gap_without_spin_orbit_coupling_eV": 2.87, "spin_orbit_coupling_included": false, "bare_ionisation_energy_eV": 5.39, "bare_electron_affinity_eV": 1.35}, "film": {"formula": "Hf", "space_group": "P6_3/mmc", "lattice_lengths_A": [3.183, 3.183, 5.022], "face": "(0001)", "cells_in_the_ending": 1, "outer_planes_before_relaxing": "Hf, Hf at 2.5 Å", "note": "The lattice lengths are the unstrained crystal's, and the bare levels the strained film's.", "bare_work_function_eV": 4.6}, "fit": "10 cells of Hf(0001) on 3 of Ca₃Ti₂O₇(100), with [1-100] along [001], in 88.1 Å² and 194 atoms; the film is strained by +1.8% and −1.4% in the plane and −0.1% along its normal", "values": {"electron_barrier_eV": 0.18, "hole_barrier_eV": 3.86, "work_of_separation_J_per_m2": 1.91, "shortest_distance_across_A": 2.02, "interface_dipole_eV": 3.07}, "standard_errors": {"electron_barrier_eV": 0.2, "hole_barrier_eV": 0.2, "interface_dipole_eV": 0.2}, "definitions": {"electron_barrier_eV": "The substrate's conduction edge less the Fermi level.", "hole_barrier_eV": "The Fermi level less the substrate's valence edge.", "work_of_separation_J_per_m2": "The energy to part the interface into two relaxed slabs, with the film still strained.", "shortest_distance_across_A": "The shortest distance between an atom of the substrate and one of the film.", "interface_dipole_eV": "How far joining raises the film's levels against the substrate's, from where a common vacuum level puts them.", "standard_errors": "Rough allowances for tied endings, a field in a slab, charge in r²SCAN's bands or a semimetal's gap on the k-mesh. They aren't statistical, and leave out the method's own error."}, "search": ["the learned potential PET-MAD, with D3's dispersion, relaxed 32 placings, and has a work of separation of 2.01 J/m² for this one", "Ca₃Ti₂O₇ ends, before relaxing and in one cell of its face, in Ca₂O₂, Ti₂O₂ at 1.8 Å, O₂ at 2.2 Å", "Hf ends, before relaxing and in one cell of its face, in Hf, Hf at 2.5 Å"], "other_endings": [], "bonding": "shortest distance across 2.02 Å (Hf–O, the film's atom first); contacts within 1.17 times their covalent radii and 0.7 Å of both atoms' shortest: Hf–O 6.8 per nm² at 2.02–2.03 Å, Hf–Ca 4.5 per nm² at 3.20–3.35 Å", "structure": {"cell_A": [[0.0, 5.436, 0.0], [-16.199, 0.0, 0.0], [0.0, 0.0, 43.2]], "symbols": "O O Ca Ca O O Ti Ti O O Ca Ca O O O O Ti Ti O O Ca Ca O O O O Ca Ca O O Ti Ti O O Ca Ca O O O O Ti Ti O O Ca Ca O O O O Ca Ca O O Ti Ti O O Ca Ca O O O O Ti Ti O O Ca Ca O O O O Ca Ca O O Ti Ti O O Ca Ca O O O O Ti Ti O O Ca Ca O O O O Ca Ca O O Ti Ti O O Ca Ca O O O O Ti Ti O O Ca Ca O O O O Ca Ca O O Ti Ti O O Ca Ca O O O O Ti Ti O O Ca Ca O O Hf Hf Hf Hf Hf Hf Hf Hf Hf Hf Hf Hf Hf Hf Hf Hf Hf Hf Hf Hf Hf Hf Hf Hf Hf Hf Hf Hf Hf Hf Hf Hf Hf Hf Hf Hf Hf Hf Hf Hf Hf Hf Hf Hf Hf Hf Hf Hf Hf Hf", "substrate_atoms": 144, "positions_from_the_learned_potential_A": [[-9.1, 2.78, 6.63], [-7.09, 0.07, 6.63], [-9.34, 0.46, 6.84], [-6.85, 3.18, 6.85], [-10.55, 4.52, 8.26], [-5.65, 1.8, 8.26], [-9.45, 2.98, 8.49], [-6.75, 0.26, 8.49], [-8.34, 1.29, 8.79], [-7.85, 4.01, 8.79], [-6.76, 2.73, 10.45], [-9.44, 0.01, 10.45], [-6.37, 0.29, 10.44], [-9.83, 3.01, 10.44], [-7.89, 4.06, 12.06], [-8.31, 1.34, 12.06], [-6.75, 0.23, 12.36], [-9.45, 2.95, 12.36], [-5.61, 1.77, 12.59], [-10.59, 4.49, 12.59], [-6.79, 3.12, 14.07], [-9.41, 0.41, 14.07], [-7.09, 0.1, 14.26], [-9.11, 2.82, 14.26], [-6.41, 2.82, 16.29], [-9.79, 0.1, 16.29], [-6.71, 0.41, 16.49], [-9.49, 3.12, 16.49], [-7.89, 4.49, 17.96], [-8.31, 1.77, 17.96], [-6.75, 2.95, 18.2], [-9.45, 0.23, 18.2], [-5.61, 1.34, 18.5], [-10.59, 4.06, 18.5], [-9.48, 2.73, 20.09], [-6.72, 0.02, 20.09], [-9.08, 0.28, 20.11], [-7.12, 3.0, 20.11], [-10.58, 4.08, 21.81], [-5.62, 1.37, 21.82], [-9.44, 0.21, 21.94], [-6.76, 2.93, 21.94], [-8.3, 1.75, 22.16], [-7.9, 4.47, 22.16], [-9.26, 3.14, 23.65], [-6.94, 0.42, 23.65], [-9.44, 0.14, 24.07], [-6.75, 2.86, 24.07], [-3.7, 2.78, 6.63], [-1.69, 0.07, 6.63], [-3.94, 0.46, 6.84], [-1.45, 3.18, 6.85], [-5.15, 4.52, 8.26], [-0.25, 1.8, 8.26], [-4.05, 2.98, 8.49], [-1.35, 0.26, 8.49], [-2.94, 1.29, 8.79], [-2.45, 4.01, 8.79], [-1.36, 2.73, 10.45], [-4.04, 0.01, 10.45], [-0.97, 0.29, 10.44], [-4.43, 3.01, 10.44], [-2.49, 4.06, 12.06], [-2.91, 1.34, 12.06], [-1.35, 0.23, 12.36], [-4.05, 2.95, 12.36], [-0.21, 1.77, 12.59], [-5.19, 4.49, 12.59], [-1.39, 3.12, 14.07], [-4.01, 0.41, 14.07], [-1.69, 0.1, 14.26], [-3.71, 2.82, 14.26], [-1.01, 2.82, 16.29], [-4.39, 0.1, 16.29], [-1.31, 0.41, 16.49], [-4.09, 3.12, 16.49], [-2.49, 4.49, 17.96], [-2.91, 1.77, 17.96], [-1.35, 2.95, 18.2], [-4.05, 0.23, 18.2], [-0.21, 1.34, 18.5], [-5.19, 4.06, 18.5], [-4.07, 2.73, 20.1], [-1.31, 0.01, 20.12], [-3.68, 0.29, 20.18], [-1.75, 3.01, 20.18], [-5.21, 4.04, 21.79], [-0.18, 1.37, 21.8], [-4.08, 0.2, 22.06], [-1.38, 2.92, 22.07], [-2.9, 1.69, 22.42], [-2.59, 4.41, 22.41], [-4.17, 3.1, 23.77], [-1.37, 0.37, 23.72], [-4.68, 0.08, 24.03], [-0.94, 2.8, 24.03], [-14.5, 2.78, 6.63], [-12.49, 0.07, 6.63], [-14.74, 0.46, 6.84], [-12.25, 3.18, 6.85], [-15.95, 4.52, 8.26], [-11.05, 1.8, 8.26], [-14.85, 2.98, 8.49], [-12.14, 0.26, 8.49], [-13.74, 1.29, 8.79], [-13.25, 4.01, 8.79], [-12.16, 2.73, 10.45], [-14.84, 0.01, 10.45], [-11.77, 0.29, 10.44], [-15.23, 3.01, 10.44], [-13.29, 4.06, 12.06], [-13.71, 1.34, 12.06], [-12.15, 0.23, 12.36], [-14.85, 2.95, 12.36], [-11.01, 1.77, 12.59], [-15.99, 4.49, 12.59], [-12.19, 3.12, 14.07], [-14.81, 0.41, 14.07], [-12.49, 0.1, 14.26], [-14.51, 2.82, 14.26], [-11.81, 2.82, 16.29], [-15.19, 0.1, 16.29], [-12.11, 0.41, 16.49], [-14.89, 3.12, 16.49], [-13.29, 4.49, 17.96], [-13.71, 1.77, 17.96], [-12.15, 2.95, 18.2], [-14.85, 0.23, 18.2], [-11.01, 1.34, 18.5], [-15.99, 4.06, 18.5], [-14.89, 2.72, 20.12], [-12.13, 0.01, 20.1], [-14.45, 0.29, 20.18], [-12.52, 3.01, 20.18], [-16.02, 4.08, 21.8], [-10.99, 1.32, 21.79], [-14.83, 0.2, 22.07], [-12.13, 2.92, 22.06], [-13.61, 1.69, 22.41], [-13.3, 4.41, 22.42], [-14.84, 3.09, 23.72], [-12.04, 0.38, 23.78], [-15.26, 0.08, 24.03], [-11.52, 2.79, 24.03], [-12.14, 0.1, 36.57], [-10.52, 0.97, 34.15], [-12.14, 0.11, 31.59], [-10.4, 0.95, 29.07], [-12.32, 0.1, 26.98], [-15.38, 0.1, 36.57], [-13.76, 0.97, 34.15], [-15.38, 0.11, 31.59], [-13.8, 0.91, 29.24], [-15.28, 0.13, 26.06], [-13.76, 2.82, 36.57], [-12.14, 3.69, 34.15], [-13.76, 2.83, 31.59], [-12.06, 3.58, 29.13], [-14.06, 2.79, 26.98], [-2.42, 0.1, 36.57], [-0.8, 0.97, 34.15], [-2.42, 0.11, 31.59], [-0.62, 1.17, 29.11], [-2.13, 0.08, 26.99], [-0.8, 2.82, 36.57], [-15.38, 3.69, 34.15], [-0.8, 2.83, 31.59], [-15.56, 3.89, 29.1], [-0.91, 2.86, 26.06], [-5.66, 0.1, 36.57], [-4.04, 0.97, 34.15], [-5.66, 0.11, 31.59], [-4.12, 0.86, 29.13], [-4.89, 0.14, 26.04], [-4.04, 2.82, 36.57], [-2.42, 3.69, 34.15], [-4.04, 2.83, 31.59], [-2.38, 3.62, 29.24], [-3.87, 2.82, 26.98], [-8.9, 0.1, 36.57], [-7.28, 0.97, 34.15], [-8.9, 0.11, 31.59], [-7.25, 0.92, 28.67], [-9.36, 0.24, 26.11], [-7.28, 2.82, 36.57], [-5.66, 3.69, 34.15], [-7.28, 2.83, 31.59], [-5.78, 3.67, 29.08], [-6.82, 2.96, 26.11], [-10.52, 2.82, 36.57], [-8.9, 3.69, 34.15], [-10.52, 2.83, 31.59], [-8.93, 3.63, 28.67], [-11.3, 2.85, 26.04]], "relaxed_positions_A": [[-9.1, 2.78, 6.63], [-7.09, 0.07, 6.63], [-9.34, 0.46, 6.84], [-6.85, 3.18, 6.85], [-10.55, 4.52, 8.26], [-5.65, 1.8, 8.26], [-9.45, 2.98, 8.49], [-6.75, 0.26, 8.49], [-8.34, 1.29, 8.79], [-7.85, 4.01, 8.79], [-6.76, 2.73, 10.45], [-9.44, 0.01, 10.45], [-6.37, 0.29, 10.44], [-9.83, 3.01, 10.44], [-7.89, 4.06, 12.06], [-8.31, 1.34, 12.06], [-6.75, 0.23, 12.36], [-9.45, 2.95, 12.36], [-5.61, 1.77, 12.59], [-10.59, 4.49, 12.59], [-6.79, 3.12, 14.07], [-9.41, 0.41, 14.07], [-7.09, 0.1, 14.26], [-9.11, 2.82, 14.26], [-6.41, 2.82, 16.29], [-9.79, 0.1, 16.29], [-6.71, 0.41, 16.49], [-9.49, 3.12, 16.49], [-7.89, 4.49, 17.96], [-8.31, 1.77, 17.96], [-6.75, 2.95, 18.2], [-9.45, 0.23, 18.2], [-5.61, 1.34, 18.5], [-10.59, 4.06, 18.5], [-9.5, 2.73, 20.08], [-6.7, 0.01, 20.08], [-9.06, 0.28, 20.1], [-7.14, 3.0, 20.1], [-10.59, 4.11, 21.83], [-5.61, 1.39, 21.83], [-9.43, 0.22, 21.92], [-6.77, 2.94, 21.92], [-8.3, 1.77, 22.15], [-7.89, 4.49, 22.15], [-9.26, 3.16, 23.62], [-6.93, 0.44, 23.62], [-9.41, 0.18, 24.09], [-6.79, 2.9, 24.09], [-3.7, 2.78, 6.63], [-1.69, 0.07, 6.63], [-3.94, 0.46, 6.84], [-1.45, 3.18, 6.85], [-5.15, 4.52, 8.26], [-0.25, 1.8, 8.26], [-4.05, 2.98, 8.49], [-1.35, 0.26, 8.49], [-2.94, 1.29, 8.79], [-2.45, 4.01, 8.79], [-1.36, 2.73, 10.45], [-4.04, 0.01, 10.45], [-0.97, 0.29, 10.44], [-4.43, 3.01, 10.44], [-2.49, 4.06, 12.06], [-2.91, 1.34, 12.06], [-1.35, 0.23, 12.36], [-4.05, 2.95, 12.36], [-0.21, 1.77, 12.59], [-5.19, 4.49, 12.59], [-1.39, 3.12, 14.07], [-4.01, 0.41, 14.07], [-1.69, 0.1, 14.26], [-3.71, 2.82, 14.26], [-1.01, 2.82, 16.29], [-4.39, 0.1, 16.29], [-1.31, 0.41, 16.49], [-4.09, 3.12, 16.49], [-2.49, 4.49, 17.96], [-2.91, 1.77, 17.96], [-1.35, 2.95, 18.2], [-4.05, 0.23, 18.2], [-0.21, 1.34, 18.5], [-5.19, 4.06, 18.5], [-4.06, 2.72, 20.11], [-1.29, 0.01, 20.13], [-3.67, 0.29, 20.19], [-1.74, 3.0, 20.2], [-5.22, 4.06, 21.77], [-0.17, 1.38, 21.84], [-4.06, 0.19, 22.06], [-1.38, 2.91, 22.08], [-2.89, 1.69, 22.43], [-2.59, 4.41, 22.44], [-4.22, 3.06, 23.75], [-1.37, 0.37, 23.74], [-4.69, 0.06, 24.05], [-0.94, 2.81, 24.1], [-14.5, 2.78, 6.63], [-12.49, 0.07, 6.63], [-14.74, 0.46, 6.84], [-12.25, 3.18, 6.85], [-15.95, 4.52, 8.26], [-11.05, 1.8, 8.26], [-14.85, 2.98, 8.49], [-12.14, 0.26, 8.49], [-13.74, 1.29, 8.79], [-13.25, 4.01, 8.79], [-12.16, 2.73, 10.45], [-14.84, 0.01, 10.45], [-11.77, 0.29, 10.44], [-15.23, 3.01, 10.44], [-13.29, 4.06, 12.06], [-13.71, 1.34, 12.06], [-12.15, 0.23, 12.36], [-14.85, 2.95, 12.36], [-11.01, 1.77, 12.59], [-15.99, 4.49, 12.59], [-12.19, 3.12, 14.07], [-14.81, 0.41, 14.07], [-12.49, 0.1, 14.26], [-14.51, 2.82, 14.26], [-11.81, 2.82, 16.29], [-15.19, 0.1, 16.29], [-12.11, 0.41, 16.49], [-14.89, 3.12, 16.49], [-13.29, 4.49, 17.96], [-13.71, 1.77, 17.96], [-12.15, 2.95, 18.2], [-14.85, 0.23, 18.2], [-11.01, 1.34, 18.5], [-15.99, 4.06, 18.5], [-14.9, 2.72, 20.13], [-12.14, 0.0, 20.11], [-14.46, 0.29, 20.2], [-12.53, 3.01, 20.19], [-16.03, 4.1, 21.84], [-10.98, 1.34, 21.77], [-14.82, 0.19, 22.08], [-12.14, 2.91, 22.06], [-13.6, 1.69, 22.44], [-13.3, 4.41, 22.43], [-14.83, 3.08, 23.74], [-11.98, 0.34, 23.75], [-15.26, 0.09, 24.1], [-11.5, 2.78, 24.05], [-12.15, 0.09, 36.52], [-10.53, 0.95, 34.1], [-12.15, 0.09, 31.54], [-10.42, 0.95, 29.03], [-12.3, 0.08, 26.92], [-15.39, 0.09, 36.52], [-13.77, 0.95, 34.1], [-15.39, 0.09, 31.54], [-13.82, 0.86, 29.17], [-15.3, 0.15, 26.11], [-13.77, 2.81, 36.52], [-12.15, 3.67, 34.1], [-13.77, 2.81, 31.54], [-12.03, 3.58, 29.1], [-13.95, 2.81, 26.96], [-2.43, 0.09, 36.52], [-0.81, 0.95, 34.1], [-2.43, 0.09, 31.54], [-0.66, 1.08, 29.08], [-2.24, 0.09, 26.96], [-0.81, 2.81, 36.52], [-15.39, 3.67, 34.1], [-0.81, 2.81, 31.54], [-15.54, 3.8, 29.08], [-0.89, 2.87, 26.11], [-5.67, 0.09, 36.52], [-4.05, 0.95, 34.1], [-5.67, 0.09, 31.54], [-4.16, 0.86, 29.1], [-4.99, 0.12, 26.05], [-4.05, 2.81, 36.52], [-2.43, 3.67, 34.1], [-4.05, 2.81, 31.54], [-2.38, 3.58, 29.17], [-3.89, 2.8, 26.92], [-8.91, 0.09, 36.52], [-7.29, 0.95, 34.1], [-8.91, 0.09, 31.54], [-7.27, 0.92, 28.67], [-9.34, 0.24, 26.12], [-7.29, 2.81, 36.52], [-5.67, 3.67, 34.1], [-7.29, 2.81, 31.54], [-5.78, 3.67, 29.03], [-6.86, 2.96, 26.12], [-10.53, 2.81, 36.52], [-8.91, 3.67, 34.1], [-10.53, 2.81, 31.54], [-8.93, 3.63, 28.67], [-11.2, 2.84, 26.05]], "largest_force_eV_per_A": 0.065}, "notes_on_the_results": {"warnings": ["The Fermi level has reached r²SCAN's own conduction band, whose carriers hold it back, so the barriers are less sure. The edges are read just behind the relaxed atoms."]}, "run_times": ["structure search with the learned potential PET-MAD and D3 (194 atoms): 373 s on 16 vCPUs (AMD EPYC).", "r²SCAN+rVV10 potentials and edges of a bulk crystal in our DFT code (24 atoms): 9 s on 16 vCPUs (AMD EPYC).", "HSE06 band edges of a bulk crystal in our DFT code (24 atoms): 19 s on 60 vCPUs (AMD EPYC).", "r²SCAN+rVV10 relaxation of a slab in our DFT code, 3 runs (50 to 194 atoms): 141 to 2,180 s each on 16 vCPUs (AMD EPYC, Intel Xeon).", "r²SCAN+rVV10 single point of a slab in our DFT code, 3 runs (50 to 194 atoms): 84 to 649 s each on 16 vCPUs (AMD EPYC)."]}